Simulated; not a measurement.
{"reaction": "MoHCl4 + AlH3 → MoH2Cl3 + AlH2Cl", "what": "Exchange of ligands in the gas: Cl on Mo changes places with H on the Al of AlH3.", "about": "One reaction of two uncharged molecules in the gas. The first is a precursor for atomic layer or chemical vapour deposition, a fragment of one or the product of its earlier exchanges, and the other a co-reactant, etchant, by-product or radical that it may meet. Such reactions run where doses overlap, and are only analogues of those on a surface. The reaction was listed by rule, so the same pair may react faster in another way, and its molecules may never have been made. Each is taken as a monomer, though some, such as BH3 and many of Al's, dimerise. Formulas show which atoms are joined, and no multiple bonds.", "method": {"program": "PySCF 2.15.1, in Gaussian basis sets with density fitting. Elements beyond Kr have scalar-relativistic core potentials, and lighter ones no relativity.", "search": "The learned potential OrbMol-v2 searched each molecule's shapes, conformers and spins. It sought the path from random guesses with the bonds half made, and by drawing the free molecules together, and followed each saddle down on both sides. Isomers of one complex are taken to interconvert freely.", "structures": "The lowest few forms of each molecule and the lowest path's saddles were relaxed in ωB97X-D3(BJ), in def2-TZVP with def2-SVP on C and H. So were that path's intermediates, and the reactants' complex and the deepest one where the potential binds them by over 34 kJ/mol, in one whole spin. That functional also gave the harmonic vibrations (by finite differences), the dipoles, the Mayer bond orders and the Hirshfeld charges, whose free atoms are spherical, spin-restricted Hartree–Fock ones. A structure that is marked as repeated is ωB97X-V's instead, as are its vibrations.", "energies": "Single points on those structures in def2-TZVPD, with no counterpoise correction. ωB97M-V is the main method, and each molecule has the spin that is lowest in it. Open shells are unrestricted, and so is a singlet saddle, pair's complex or molecule with a partly filled d shell, where ωB97X-D3(BJ) finds that lower. Those states were tested for stability only in that functional, from which the others start. The d⁰ molecules of Cr, Ru and Os were tested too, unless a doubt says otherwise, but are taken as open shells only where all four functionals prefer that by 8 kJ/mol or more, since exact exchange favours it. Other singlet molecules are restricted and untested. r²SCAN has no exact exchange, and usually puts barriers too low. Spin–orbit coupling is left out, but for the levels of free O, OH and halogen atoms, which are from separate first-order PBE0 runs in our DFT code.", "CCSD(T)": "On restricted Hartree–Fock orbitals with a frozen core, in def2-TZVPP, plus MP2's change on going to def2-QZVPP. It isn't extrapolated to a complete basis. Transition metals' outer s and p shells, and the d shells of Ga to Br and In to I, are correlated in these valence bases with no counterpoise correction, which overbinds their saddles and complexes (by up to 26 kJ/mol, or 39%, in a few tests in MP2).", "thermal_terms": "Ideal gases at 1 bar, of rigid rotors with unscaled harmonic vibrations, each in one conformer. The entropy of modes under about 100 cm⁻¹ is damped by Grimme's formula. All the methods share these terms.", "rates": "Transition-state theory from the free reactants over each saddle, with Eckart's tunnelling. That is in series with their meeting, as hard spheres 5 Å across, and with the products' parting, by detailed balance with such a meeting (or for a single product, with its falling apart at kT/h). They're forward rates, in the limit of high pressure, with any complex in a steady state. An error of 10 kJ/mol changes one eightfold at 300 °C. The shared entropies' error can be tenfold too, and isn't in the spread."}, "known_errors": ["Against measurements on small molecules, ωB97M-V missed three of our five marks. Its reaction enthalpies are off by 7 kJ/mol on average (8%) in 27 cases with no transition metal, which passed, and by 20 (24%) in 14 with one, which missed. Its 16 rates of abstraction are off threefold on average, which passed. Its 12 other rates are off twentyfold, and their changes between like cases by 106%, which missed. The worst are its only two of transition metals: Ti(NMe2)4 with NH3 is ten million times too slow, for no known reason, and Fe(CO)4 with H2, which changes spin, 20,000 times too fast. Its 20 activation energies are off by 7 kJ/mol (42%), which missed. In that order CCSD(T), which lacks that Ti case, is off by 6%, 16%, elevenfold, eightfold and 21%. Four more cases have no calculated rate. Nearly all the rates are of silanes and germanes, and none is of Mo, W, Ru, Rh or Ir, nor of an exchange between centres, a silylation, an addition to an oxo or a transfer of O.", "In 47 random cases with a rate, most of them small, a separate search from other random starts gave one over ten times higher in 1 (2%), by 300,000 times, and over ten times lower in 2.", "DFT refines only the potential's lowest saddle for a stage, unless that fails. "], "molecules": {"MoHCl4": {"spin": "doublet", "reacting_bonds": ["Mo–Cl 2.26 Å, order 1.12"], "charges_e": ["Mo +0.61"], "dipole_D": 0.03, "symmetry_number": 2}, "AlH3": {"spin": "singlet", "reacting_bonds": ["Al–H 1.59 Å, order 0.95"], "charges_e": ["Al +0.49"], "dipole_D": 0.0, "symmetry_number": 6}, "MoH2Cl3": {"spin": "doublet", "reacting_bonds": ["Mo–H 1.64 Å, order 0.83"], "charges_e": ["Mo +0.56"], "dipole_D": 0.75, "symmetry_number": 1}, "AlH2Cl": {"spin": "singlet", "reacting_bonds": ["Al–Cl 2.10 Å, order 1.18"], "charges_e": ["Al +0.52"], "dipole_D": 1.3, "symmetry_number": 2}}, "reaction_enthalpy_at_298_K_kJ_mol": {"ωB97M-V": -125.2, "PW6B95-D3(BJ)": -109.0, "PBE0-D3(BJ)": -111.8, "r²SCAN-D4": -100.9, "CCSD(T)": -120.5, "range": "24.3 kJ/mol, 21% of their mean size", "signs": "agree"}, "of_which_zero_point_kJ_mol": 0.5, "reaction_entropy_at_298_K_J_mol_K": 27.7, "ωB97M-V_reaction_free_energy_at_1_bar_kJ_mol": {"100 °C": -135.7, "200 °C": -138.7, "300 °C": -141.9, "400 °C": -145.1}, "paths": [{"whole_spin": "doublet", "tries": 64, "path": "The lowest found. A lower one may exist.", "stages": [{"no_barrier": "On the potential the free reactants can fall together into the products' complex with no barrier. ωB97X-D3(BJ) single points at 20 places on that approach, from +1 to -238 kJ/mol over those molecules in their lowest spins, show none over 4 kJ/mol, though one between two of them wouldn't show, and that functional and basis tend to bind more than ωB97M-V does."}]}], "rates": {"no_saddle": "The methods enter only by the reaction's free energy, so their agreement says nothing of the rate's error.", "°C": [100, 200, 300, 400], "log10_rate_constant_cm3_per_molecule_and_s": {"hard spheres": [-9.4, -9.3, -9.3, -9.2]}, "ωB97M-V_log10_chance_per_collision": [0.0, 0.0, 0.0, 0.0], "ωB97M-V_limited_at_300_°C_by": "the reactants' meeting, so this is only a ceiling, and the need to line up can make the real rate far lower"}, "doubts": ["Some of these results are doubtful; see the notes after them."], "notes_on_the_results": {"doubts": ["At 100 °C and 1 bar a complex's free energy in ωB97M-V is 73 kJ/mol under both the free reactants' and the products'. So once collisions have cooled it the pair can be held there, and the products may come far more slowly than this rate, which counts only free reactants."]}, "run_times": ["search over shapes, conformers and spins, with the learned potential OrbMol-v2, 4 runs (4 to 6 atoms): 13 to 22 s each on 4 vCPUs (AMD EPYC, Intel Xeon).", "ωB97X-D3(BJ) relaxations and vibrations, and single points in four functionals, in PySCF, 3 runs (6 atoms): 811 to 1,041 s each on 16 vCPUs (AMD EPYC).", "ωB97X-D3(BJ) relaxations and vibrations, and single points in four functionals, in PySCF, 2 runs (4 atoms): 15 to 25 s each on 4 vCPUs (AMD EPYC).", "search for a reaction's path, with the learned potential OrbMol-v2 (10 atoms): 172 s on 16 vCPUs (AMD EPYC).", "ωB97X-D3(BJ) single points along a path, in PySCF (10 atoms): 2,300 s on 8 vCPUs (AMD EPYC).", "ωB97X-D3(BJ) relaxation of a complex, in PySCF (10 atoms): 789 s on 8 vCPUs (AMD EPYC).", "ωB97X-V relaxation of a complex, its vibrations, and single points in four functionals, in PySCF, 2 runs (10 atoms): 1,161 to 3,458 s each on 32 vCPUs (AMD EPYC).", "ωB97X-D3(BJ) relaxation of a complex, its vibrations, and single points in four functionals, in PySCF (10 atoms): 3,922 s on 8 vCPUs (AMD EPYC).", "CCSD(T) in a triple-zeta basis, and MP2 in that and a quadruple-zeta one, in PySCF (6 atoms): 1,806 s on 16 vCPUs (AMD EPYC).", "CCSD(T) in a triple-zeta basis, and MP2 in that and a quadruple-zeta one, in PySCF, 2 runs (4 atoms): 7 to 17 s each on 4 vCPUs (AMD EPYC).", "search for forms with the ligands in other places, with the learned potential OrbMol-v2 (6 atoms): 32 s on 4 vCPUs (AMD EPYC).", "CCSD(T) in a triple-zeta basis, and MP2 in that and a quadruple-zeta one, in PySCF (6 atoms): 1,511 s on 8 vCPUs (AMD EPYC)."]}